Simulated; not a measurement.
{"series": "Defects on a site of Zn in zinc-blende ZnS, at the charge 0", "what_changes": "the guest", "about": "These values are gathered from the members' own records, and the series may have further members that aren't given here. A pair of members is compared in the methods that have both. The methods disagree on it if two put it in opposite orders, each by more than any stated margin, and it's otherwise too close to tell if one is within that margin. Signs are counted likewise. A percentage is null where the mean size is within the margin. Agreement between methods doesn't show that they're right.", "quantities": [{"quantity": "the relaxation volume, in Å³", "methods_and_checks": ["Plane-wave PAW DFT, from supercells' stresses, with each method on its own lattice. Against measurements, and as a share of their mean size, HSE06 missed the volumes of 12 dopants in Si, Ge, GaAs and diamond by 20% on average, the pressure shifts of 16 levels in Si, Ge, GaAs and InP by 19%, and the traceless dipoles of 6 defects in Si and diamond by 26%, with every clear sign right. Most of those levels' shifts are largely the band's own. No other host was checked, and so no oxide or nitride."], "members": [{"member": "Ag on a site of Zn", "HSE06": 6.3, "DD-r²SCAN": 6.4, "r²SCAN": 6.4}, {"member": "Au on a site of Zn", "HSE06": 5.3, "DD-r²SCAN": 5.6, "r²SCAN": 5.5}, {"member": "Co on a site of Zn", "HSE06": -0.9, "DD-r²SCAN": -0.5, "r²SCAN": -2.1}, {"member": "Cr on a site of Zn", "HSE06": 3.9, "DD-r²SCAN": 4.5, "r²SCAN": 3.4}, {"member": "Cu on a site of Zn", "HSE06": -2.6, "DD-r²SCAN": -2.5, "r²SCAN": -3.6}, {"member": "Ge on a site of Zn", "HSE06": 14.3, "DD-r²SCAN": 14.3, "r²SCAN": 14.4}, {"member": "Mn on a site of Zn", "HSE06": 4.7, "DD-r²SCAN": 5.2, "r²SCAN": 4.2}, {"member": "Ni on a site of Zn", "HSE06": -1.8, "DD-r²SCAN": -1.3, "r²SCAN": -2.9}, {"member": "Pb on a site of Zn", "HSE06": 24.1, "DD-r²SCAN": 23.9, "r²SCAN": 24.1}, {"member": "S on a site of Zn", "HSE06": 10.5, "DD-r²SCAN": 10.1, "r²SCAN": 9.2}, {"member": "Sc on a site of Zn", "HSE06": 11.9, "DD-r²SCAN": 12.2, "r²SCAN": 11.9}, {"member": "Sn on a site of Zn", "HSE06": 22.2, "DD-r²SCAN": 22.0, "r²SCAN": 22.2}, {"member": "Ti on a site of Zn", "HSE06": 7.6, "DD-r²SCAN": 8.1, "r²SCAN": 7.4}, {"member": "a vacancy of Zn", "HSE06": 2.4, "DD-r²SCAN": 1.1, "r²SCAN": 0.6}, {"member": "vanadium on a site of Zn", "HSE06": 5.0, "DD-r²SCAN": 5.7, "r²SCAN": 4.6}], "agreement": {"margin": 0.7, "all methods": {"on_each_member's_sign": {"agree": 13, "disagree": 0, "too_close_to_tell": 2}, "on_each_pair's_order": {"agree": 99, "disagree": 0, "too_close_to_tell": 6}}, "DD-r²SCAN against HSE06": {"on_each_member's_sign": {"agree": 14, "disagree": 0, "too_close_to_tell": 1}, "on_each_pair's_order": {"agree": 100, "disagree": 0, "too_close_to_tell": 5}, "mean_difference": 0.127, "mean_absolute_difference_as_percent_of_the_mean_size": 4.9, "mean_absolute_difference_in_changes_between_members_as_percent_of_their_mean_size": 6.1}, "r²SCAN against HSE06": {"on_each_member's_sign": {"agree": 14, "disagree": 0, "too_close_to_tell": 1}, "on_each_pair's_order": {"agree": 101, "disagree": 0, "too_close_to_tell": 4}, "mean_difference": -0.507, "mean_absolute_difference_as_percent_of_the_mean_size": 6.8, "mean_absolute_difference_in_changes_between_members_as_percent_of_their_mean_size": 8.0}}}]}